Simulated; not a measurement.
{"formula": "Fr3AlH6", "space_group": "Fm-3m", "property": "relaxed structure and formation energy", "method": {"name": "r²SCAN", "program": "dft", "known_error": "On compounds other than oxides and halides in our tests, it missed measured formation enthalpies by 0.06 eV per atom and volumes by 1.6% on average."}, "notes": ["The values with spin–orbit coupling rest on a further run, with no atom moved. All the others leave it out.", "The hull is built from a list of measured and predicted phases of these elements, in the same method. Most of those were relaxed by a learned potential and then loosely by DFT, which in a few left the potential's cell as it was.", "The formation energy leaves out zero-point energy, which matters with so much hydrogen.", "A label such as Fr1 counts that element's sites, in the structure's order.", "The formation energy is relative to bcc Fr (a calculated form, as the solid has never been made), fcc Al and H₂ molecules.", "Nearly all the compounds of Fr from which the hull is built are copies of like elements' compounds, so a missing competing phase is likelier than usual.", "Francium has no stable isotope, so this crystal is radioactive.", "The gap in r²SCAN is typically 20 to 30% too narrow, by our tests."], "structure": {"cell": {"a": 9.382}, "sites": [["Fr", "4a", 0, 0, 0], ["Fr", "8c", 0.25, 0.25, 0.25], ["Al", "4b", 0.5, 0.5, 0.5], ["H", "24e", 0.3106, 0, 0]], "relaxed_in": "r²SCAN", "before_relaxation": {"source": "a guess, made by putting other elements into another crystal's structure, with its cell estimated from like compounds, by learned potentials and a fit to DFT's volumes", "space_group": "Immm", "cell": {"a": 6.51, "b": 6.663, "c": 9.308}, "sites": [["Fr", "2a", 0, 0, 0], ["Fr", "4j", 0.5, 0, 0.2512], ["Al", "2c", 0.5, 0.5, 0], ["H", "4i", 0, 0, 0.3071], ["H", "8n", 0.3049, 0.3092, 0]]}}, "values": {"formation_energy_eV_per_atom": -0.255, "energy_above_hull_meV_per_atom": 11, "band_gap_eV": 2.66, "gap_is_direct": false, "least_direct_gap_eV": 3.2, "density_g_per_cm3": 5.65, "volume_Å3_per_atom": 20.64, "magnetic_order": "none", "formation_energy_with_spin_orbit_eV_per_atom": -0.258, "band_gap_with_spin_orbit_eV": 2.57, "least_direct_gap_with_spin_orbit_eV": 3.21, "dimensions_of_bonding": 3, "is_polar": false, "nearest_neighbours_Å": {"Al–H": 1.78, "Fr–H": 2.91}, "neighbours": {"Fr1": "6 H at 2.91 Å [FrH₆ octahedron]", "Fr2": "12 H at 3.37 Å [distorted FrH₁₂ cuboctahedron]", "Al": "6 H at 1.78 Å [AlH₆ octahedron]", "H": "1 Al at 1.78 Å and 5 Fr (1 at 2.91 and 4 at 3.37 Å)"}, "lowest_mixture_of_other_formulas": [{"formula": "Fr3Al2H9", "space_group": "P6_3/mmc", "share_of_atoms": 0.7, "formation_energy_eV_per_atom": -0.3, "structure_is_by_analogy": true}, {"formula": "FrH", "space_group": "Fm-3m", "share_of_atoms": 0.3, "formation_energy_eV_per_atom": -0.188, "structure_is_by_analogy": true}], "energy_above_that_mixture_meV_per_atom": 11}, "notes_on_the_results": {"notes": ["DFT reaches this structure both by itself and after a learned potential has taken the relaxation's first steps. No distortion of lower symmetry was looked for, except any that an order of spins or orbitals brings, so the crystal may be unstable against one.", "The crystal's relaxation began in space group Immm with 10 atoms in the primitive cell, and ended within 0.03 Å of the higher symmetry of space group Fm-3m.", "Another structure of this formula, one built by analogy with a form of Li₃AlH₆, in space group R-3, lies 47 meV per atom above the crystal.", "No moments survive from a start with parallel spins.", "The band gap is indirect, from a point near k = (0.53, 0.53, 0) to X. The least direct gap lies at X. Here k is in the reciprocal axes of the conventional cell."]}, "run_times": {"relaxation_and_ground_state": ["The learned potential PET-MAD, first guess at the structure, which DFT may not use (10 atoms): 13 s on 4 vCPUs (AMD EPYC).", "r²SCAN single point, 3 runs (10 atoms): from 6 s (3×3×3 k-mesh) to 31 s (48 k-points, spin-polarised) on 4 vCPUs (Intel Xeon), summing to 65 s.", "r²SCAN relaxation, 2 runs (10 atoms): 21 s (3×3×3 k-mesh, 4 steps) and 65 s (48 k-points, 9 steps) on 4 vCPUs (Intel Xeon).", "r²SCAN relaxation (10 atoms, 192 k-points, 2 steps): 14 s on 16 vCPUs (Intel Xeon).", "r²SCAN single point with band energies, 4 runs (10 atoms, 48 k-points): from 6 s (bands at 20 k-points) to 18 s (bands at 77 k-points) on 4 vCPUs (Intel Xeon), summing to 51 s.", "r²SCAN+SOC single point with band energies (10 atoms, 3×3×3 k-mesh, bands at 10 k-points): 40 s on 4 vCPUs (Intel Xeon).", "Together these used 21 vCPU-minutes."]}}